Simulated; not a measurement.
{"film": "amorphous InGaZnO₄ of low density (4.75 g/cm³)", "defect": "one added F", "series": "Added F atoms in amorphous InGaZnO₄ of low density (4.75 g/cm³), from site to site", "method": "Plane-wave PAW DFT in our DFT code, at the one k-point (¼, ¼, ¼) and at the film's own fixed lattice. r²SCAN found the structures, with the middle of a smooth cutoff at 330 eV in the searches and then at 540 eV. HSE06, DD-PBE0 and HISS are single points at those structures, at 510 eV. DD-PBE0 has 1/ε∞ = 0.337 of exact exchange, by the film's calculated ε∞, and HISS is a double range-separated hybrid. An even number of electrons was relaxed without spin, and then tested for a lower magnetic state in r²SCAN, but not in the hybrids. \"HSE06, relaxed\" is no single point, but has each structure converged again in HSE06. At each charge DFT relaxed starting structures about the site. Where a first round of those gave a form of the wanted sort, with an even number of electrons, a learned potential proposed more. The lowest form of that sort was taken, which needn't be the lowest in the cell. Where hops were searched, it then settled, step by step, into any lower minimum that it reaches with its charge kept, either over less than 0.2 eV or, if that minimum is no hop away, by a way no higher than its lowest hop. The film wasn't annealed about it. Only the ion F⁻ was searched, between the film's atoms or in the place of an O that it pushes out. The first starts lay within about 3.5 Å of the chosen O, and were followed wherever they relaxed to. A hop moves the defect by over 1.5 Å, or changes which anions are bonded to each other. It keeps its charge all the way, and in r²SCAN has a barrier back of at least 0.15 eV. Ways on which the charge leaves for a band weren't aimed at, and don't count. A move of under 2.5 Å counts only if the ion both loses a metal and gains one. Changing places with an O was hardly searched. A hop may only cross the void that it's in, and leaving that can take several times as much, so the lowest doesn't show how mobile it is. A hop's barrier is r²SCAN's highest saddle over the start, with no zero-point energy or correction for images. Where it has several, those within 0.1 eV of that one were tested too, and some lower ones, as where its prefactor is large. Its rate adds the waiting time over any of them that lengthens the wait by a quarter or more in some method. An untested one may still be the slowest. A rate is along that one way, and counts no time in any minimum but the start. A hop's end may fall further. A single hop may be undone, so these aren't the activation energies of diffusion. Climbing-image nudged elastic bands (NEBs) ran towards the likeliest neighbouring minima. A saddle was sought at each hump, and any that converged was relaxed down both sides, until saddles, or NEBs with no hump, joined the two ends, or a few rounds had run. The lowest hops found are given, with each sort of end in turn. Rates are from harmonic transition-state theory with quantum modes and no thermal expansion, times Skodje and Truhlar's tunnelling factor for a parabolic barrier. A prefactor is one saddle's rate divided by exp(−barrier/kT), so it includes the zero-point energy, which the barrier leaves out. Every method's rate has r²SCAN's prefactor, in which any other mode within 15 cm⁻¹ of zero counts as 15. The modes are the whole cell's, at the lower cutoff. Structures and charges are r²SCAN's. A way that was still unjoined after a few rounds of NEBs was dropped, unless those put it under every joined hop, in which case more were run. In, Ga and Zn count as bonded to O, F or N within 2.65, 2.35 and 2.5 Å, and to Cl within 0.35 more. Two anions are bonded within 2.1 Å, or 2.3 with Cl. A metal's count of O leaves out an added O₂. Its bond to O is broken or made if it passes that length by 0.15 Å on both sides.", "film's_making": "The film is modelled by 8 cubic, periodic and stoichiometric cells of 168 atoms, with no surface and no hydrogen of their own. A learned potential cooled each from a melt, at 10 K/ps from 1,900 to 700 K, in a swollen box that it then released, which left it less dense, with wider voids. r²SCAN relaxed the cells to zero pressure, though a cube keeps a shear stress of about 1 GPa, and aged them: it put a vacancy (neutral, and +2) or a proton at each O, or a hydride beside each metal atom, relaxed, undid that and relaxed again, and kept any form that was over 0.04 eV lower with no O–O or metal–metal bond. A wider search can still find lower ones. A sputtered or ALD film isn't made so, and its structure may differ.", "known_errors": "At 14 sites of seven such defects in two compositions, r²SCAN's search was repeated with about twice the starts and paths. Two, of F and Cl in an O's place, found lower starts and hadn't ended. Of the others' 14 lowest barriers, eight stayed within 0.05 eV, and six fell, by 3 to 23%, so a lower hop is often missed. Converged again in cells four times as large, in r²SCAN at the lower cutoff, 13 barriers moved by 0.06 eV (root mean square; 4% of their mean), and one of them by about 20%. Another, which moves 26 atoms, didn't converge there. At the same structures, 94 r²SCAN barriers, none of them O₂'s, differed in VASP by 0.05 eV (root mean square; 4% of their mean), and the oxide ion's by 9%. Against the RPA at the same structures, 131 barriers of F, Cl, N₂ and the oxide ion differed by 8% in r²SCAN, 4% in HSE06, 5% in DD-PBE0 and 14% in HISS (root mean squares, over their mean of 1.3 eV). These defects' prefactors weren't tested, and nor was the harmonic approximation.", "lab_check": "We know of no measured barrier or rate that is surely this defect's, so these values are unchecked.", "cell": {"atoms": "In24 Ga24 Zn24 O96", "side_Å": 13.98, "film's_density_g/cm³": 4.75}, "site": "cell 8, site 99, an O that was chosen at random, apart from its cell's others", "charges": [{"charge": "−1", "start": {"it_is": "a fluoride ion", "its_anions": [{"atom": "F", "its_metals_(and_how_many_O_each_has)": "Zn at 2.00 Å (3 O), Zn at 2.07 Å (3 O)", "Bader_charge_e": -0.81}]}, "search": "21 relaxations at neighbouring places, 21 NEBs and 26 saddles, some of which may be the same", "hops": [{"hop": "F moves to another place", "its_move_Å": 3.12, "its_metals": {"kept": "Zn", "lost": "Zn", "gained": "In"}, "saddles_on_the_way": 1, "film's_change": {"furthest_move": "F by 3.12 Å", "move_over_0.5_Å": "1 F, 4 Zn, 4 O and 1 In", "bonds_broken": "1 In–O and 1 Zn–O", "bonds_made": "1 Zn–O"}, "saddle": {"its_unstable_mode_moves_most": "F", "its_anions": [{"atom": "F", "its_metals_(and_how_many_O_each_has)": "Zn at 1.90 Å (2 O), In at 2.22 Å (5 O)", "Bader_charge_e": -0.8}], "atoms_within_3.5_Å_of_the_moving_F_xyz": "F 0.00 0.00 0.00; Zn 0.64 -1.70 -0.55; In -0.90 2.00 0.34; O -0.67 1.10 2.26; O -0.92 1.68 -1.79; O 1.68 -2.14 0.92; O -0.01 -2.22 -2.16; Zn -2.59 0.88 -1.66; O -3.15 1.42 0.13", "imaginary_wavenumber_cm⁻¹": 77}, "end": {"it_is": "a fluoride ion", "its_anions": [{"atom": "F", "its_metals_(and_how_many_O_each_has)": "Zn at 1.90 Å (2 O), In at 2.29 Å (5 O)", "Bader_charge_e": -0.77}]}, "end_over_the_start_eV": {"r²SCAN": 0.58, "HSE06": 0.44, "DD-PBE0": 0.55, "HISS": 0.62, "HSE06, relaxed": 0.43}, "barrier_eV": {"r²SCAN": 0.98, "HSE06": 0.78, "DD-PBE0": 0.78, "HISS": 0.76, "HSE06, relaxed": 0.79}, "barrier's_range_across_methods": {"eV": 0.22, "percent_of_their_mean": 27}, "zero-point_change_eV": 0.0, "rates": {"100 °C": {"prefactor_THz": 31.0, "log10_of_the_rate_per_second": {"r²SCAN": 0.2, "HSE06": 3.0, "DD-PBE0": 2.9, "HISS": 3.2, "HSE06, relaxed": 2.8}, "range_in_decades": 3.0}, "250 °C": {"prefactor_THz": 36.0, "log10_of_the_rate_per_second": {"r²SCAN": 4.1, "HSE06": 6.0, "DD-PBE0": 6.0, "HISS": 6.2, "HSE06, relaxed": 5.9}, "range_in_decades": 2.1}, "400 °C": {"prefactor_THz": 38.0, "log10_of_the_rate_per_second": {"r²SCAN": 6.2, "HSE06": 7.7, "DD-PBE0": 7.7, "HISS": 7.9, "HSE06, relaxed": 7.7}, "range_in_decades": 1.6}}}, {"hop": "F moves to another place", "its_move_Å": 5.1, "its_metals": {"kept": "none", "lost": "Zn2", "gained": "In2Zn"}, "saddles_on_the_way": 2, "film's_change": {"furthest_move": "F by 5.10 Å", "move_over_0.5_Å": "1 F, 1 Zn, 7 O and 1 In", "bonds_broken": "1 In–O, 1 Ga–O and 1 Zn–O", "bonds_made": "1 Ga–O and 3 Zn–O"}, "saddle": {"its_unstable_mode_moves_most": "F", "its_anions": [{"atom": "F", "its_metals_(and_how_many_O_each_has)": "In at 2.25 Å (4 O), In at 2.31 Å (4 O), In at 2.50 Å (5 O)", "Bader_charge_e": -0.82}], "atoms_within_3.5_Å_of_the_moving_F_xyz": "F 0.00 0.00 0.00; In -1.12 0.04 1.95; In 1.41 -1.71 0.65; In -1.76 -0.62 -1.67; O -2.49 0.32 0.27; O 1.36 -1.73 -1.45; O 0.57 -1.06 2.39; Zn 2.38 1.44 0.22; O -0.47 0.64 -2.73; O 1.76 1.72 -1.44; Ga 0.09 2.22 -1.90; Zn 1.57 -0.11 -2.56; O 3.06 -0.46 0.65; O -1.14 2.95 -0.79; O -0.17 1.53 2.98; Zn -2.64 2.23 0.08; O -2.56 -2.27 -0.64", "imaginary_wavenumber_cm⁻¹": 76}, "end": {"it_is": "a fluoride ion", "its_anions": [{"atom": "F", "its_metals_(and_how_many_O_each_has)": "In at 2.26 Å (4 O), In at 2.27 Å (5 O), Zn at 2.45 Å (4 O)", "Bader_charge_e": -0.82}]}, "end_over_the_start_eV": {"r²SCAN": 0.99, "HSE06": 0.97, "DD-PBE0": 0.92, "HISS": 0.96, "HSE06, relaxed": 0.98}, "barrier_eV": {"r²SCAN": 1.25, "HSE06": 1.26, "DD-PBE0": 1.21, "HISS": 1.22, "HSE06, relaxed": 1.27}, "barrier's_range_across_methods": {"eV": 0.06, "percent_of_their_mean": 5}, "zero-point_change_eV": 0.04, "rates": {"100 °C": {"prefactor_THz": 0.35, "log10_of_the_rate_per_second": {"r²SCAN": -5.4, "HSE06": -5.5, "DD-PBE0": -4.8, "HISS": -4.9, "HSE06, relaxed": -5.7}, "range_in_decades": 0.8}, "250 °C": {"prefactor_THz": 0.44, "log10_of_the_rate_per_second": {"r²SCAN": -0.4, "HSE06": -0.5, "DD-PBE0": 0.0, "HISS": -0.1, "HSE06, relaxed": -0.6}, "range_in_decades": 0.6}, "400 °C": {"prefactor_THz": 0.48, "log10_of_the_rate_per_second": {"r²SCAN": 2.3, "HSE06": 2.2, "DD-PBE0": 2.6, "HISS": 2.5, "HSE06, relaxed": 2.1}, "range_in_decades": 0.5}}}], "barriers_of_the_other_hops_that_were_found,_in_r²SCAN_at_the_lower_cutoff_eV": [2.3]}], "note_on_the_runs": "A run of rough relaxations has up to four, with the time of all and the steps of the longest.", "run_times": ["rough r²SCAN relaxations of a search, in our DFT code, 6 runs (169 atoms): 186 to 1,039 s each on 4 vCPUs (AMD EPYC).", "rough r²SCAN bands, with their saddles and descents, in our DFT code, 21 runs (169 atoms): 880 to 7,652 s each on 4 vCPUs (AMD EPYC, AMD EPYC 9755, Intel Xeon).", "r²SCAN saddle search and single point, in our DFT code, 2 runs (169 atoms): 420 to 430 s each on 8 vCPUs (AMD EPYC, AMD EPYC 9755).", "single points in HSE06, DD-PBE0, HISS, with the search for lower states, in our DFT code, 4 runs (169 atoms): 47 to 57 s each on one H100.", "HSE06 saddle search and single point, in our DFT code, 2 runs (169 atoms): 38 s each on one H100.", "r²SCAN relaxation and single point, in our DFT code, 2 runs (169 atoms): 271 to 314 s each on 8 vCPUs (AMD EPYC).", "HSE06 relaxation and single point, in our DFT code, 2 runs (169 atoms): 25 to 33 s each on one H100.", "the whole cell's rough r²SCAN force constants, by finite differences, in our DFT code, 3 runs (169 atoms): 246 to 294 s each on one H100."]}